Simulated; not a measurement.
{"series": "Wet etching by HF with H₃O⁺, with 3 further water molecules: Rings of O and Si(OH)₂", "what_changes": "the ring's size", "about": "These values are gathered from the members' own records, and the series may have further members that aren't given here. A pair of members is compared in the methods that have both. The methods disagree on it if two put it in opposite orders, each by more than any stated margin, and it's otherwise too close to tell if one is within that margin. Signs are counted likewise. A percentage is null where the mean size is within the margin. Agreement between methods doesn't show that they're right.", "quantities": [{"quantity": "the free-energy barrier at 25 °C, in kJ/mol, as the largest rise from the separate reactants, their complex or an intermediate", "methods_and_checks": ["Each cluster is a free molecule, whose name gives the bond that breaks after a dash, or as atoms 1 and 2 of its SMILES, and one step's rate isn't a film's etch rate. The functionals' values are def2-TZVPD single points by PySCF 2.15.1, in SMD water unless another continuum is named, on B3LYP-D4's structures, which a learned potential proposed, and with B3LYP-D4's vibrations. Any CCSD(T) is Psi4 1.11's DLPNO, with MP2's correction to the basis limit and ωB97M-V's solvation. The separate reactants are the cluster alone, and the etchant with its waters, each at 1 mol/L but for water, which is pure. Every method's barrier is along the path whose top is the lowest found by ωB97M-V, though it may start from a minimum beside that path, and every method's highest free energy is on that same path, which needn't be the lowest by the other methods. These calculations missed their check against measurements. ωB97M-V's barriers are 13 kJ/mol (17%) off on average for molecules in water, and order 49 of 53 clearly different pairs rightly, but its differences are about as far off as the measured ones are large. Against films' etch rates it's 27 kJ/mol (30%) off for Si, Ge and their compounds, and 44 (54%) too low for metals' oxides. It orders only 24 of 35 clear pairs of films rightly, and wrongly makes nitride faster than silica in dilute HF, and Ge slower than Si in H₂O₂.", "The etchant's parts start together, and the cost of bringing them together from a dilute bath is left out."], "members": [{"member": "Si(OH)₂–O in the ring Si(OH)₂O(Si(OH)₂O)", "note": "Associative. Its zero leaves out the coming together of HF and H₃O⁺ from a dilute bath, whose free energy is +21 kJ/mol by ωB97M-V at 1 mol/L, from three waters round each.", "ωB97M-V": 30.5, "PBE0-D3(BJ)": 33.0, "r²SCAN-D4": 28.7, "LC-ωPBE-D3(BJ)": 35.7, "ωB97M-V in C-PCM": 31.1}, {"member": "Si(OH)₂–O in the ring Si(OH)₂O(Si(OH)₂O)₂", "note": "Associative. Its zero leaves out the coming together of HF and H₃O⁺ from a dilute bath, whose free energy is +21 kJ/mol by ωB97M-V at 1 mol/L, from three waters round each.", "ωB97M-V": 49.1, "PBE0-D3(BJ)": 49.9, "r²SCAN-D4": 45.0, "LC-ωPBE-D3(BJ)": 53.5, "ωB97M-V in C-PCM": 50.8}, {"member": "Si(OH)₂–O in the ring Si(OH)₂O(Si(OH)₂O)₃", "note": "Associative. Its zero leaves out the coming together of HF and H₃O⁺ from a dilute bath, whose free energy is +21 kJ/mol by ωB97M-V at 1 mol/L, from three waters round each.", "ωB97M-V": 45.3, "PBE0-D3(BJ)": 45.7, "r²SCAN-D4": 39.9, "LC-ωPBE-D3(BJ)": 48.3, "ωB97M-V in C-PCM": 52.5}], "agreement": {"margin": 4.0, "all methods": {"on_each_member's_sign": {"agree": 3, "disagree": 0}, "on_each_pair's_order": {"agree": 2, "disagree": 0, "too_close_to_tell": 1}}, "PBE0-D3(BJ) against ωB97M-V": {"on_each_member's_sign": {"agree": 3, "disagree": 0}, "on_each_pair's_order": {"agree": 2, "disagree": 0, "too_close_to_tell": 1}, "mean_difference": 1.23, "mean_absolute_difference_as_percent_of_the_mean_size": 3.0, "mean_absolute_difference_in_changes_between_members_as_percent_of_their_mean_size": 11.3}, "r²SCAN-D4 against ωB97M-V": {"on_each_member's_sign": {"agree": 3, "disagree": 0}, "on_each_pair's_order": {"agree": 2, "disagree": 0, "too_close_to_tell": 1}, "mean_difference": -3.77, "mean_absolute_difference_as_percent_of_the_mean_size": 9.0, "mean_absolute_difference_in_changes_between_members_as_percent_of_their_mean_size": 19.4}, "LC-ωPBE-D3(BJ) against ωB97M-V": {"on_each_member's_sign": {"agree": 3, "disagree": 0}, "on_each_pair's_order": {"agree": 2, "disagree": 0, "too_close_to_tell": 1}, "mean_difference": 4.2, "mean_absolute_difference_as_percent_of_the_mean_size": 10.1, "mean_absolute_difference_in_changes_between_members_as_percent_of_their_mean_size": 11.8}, "ωB97M-V in C-PCM against ωB97M-V": {"on_each_member's_sign": {"agree": 3, "disagree": 0}, "on_each_pair's_order": {"agree": 2, "disagree": 0, "too_close_to_tell": 1}, "mean_difference": 3.17, "mean_absolute_difference_as_percent_of_the_mean_size": 7.6, "mean_absolute_difference_in_changes_between_members_as_percent_of_their_mean_size": 35.5}}}, {"quantity": "the path's highest free energy above the separate reactants at 25 °C, in kJ/mol", "methods_and_checks": ["Each cluster is a free molecule, whose name gives the bond that breaks after a dash, or as atoms 1 and 2 of its SMILES, and one step's rate isn't a film's etch rate. The functionals' values are def2-TZVPD single points by PySCF 2.15.1, in SMD water unless another continuum is named, on B3LYP-D4's structures, which a learned potential proposed, and with B3LYP-D4's vibrations. Any CCSD(T) is Psi4 1.11's DLPNO, with MP2's correction to the basis limit and ωB97M-V's solvation. The separate reactants are the cluster alone, and the etchant with its waters, each at 1 mol/L but for water, which is pure. Every method's barrier is along the path whose top is the lowest found by ωB97M-V, though it may start from a minimum beside that path, and every method's highest free energy is on that same path, which needn't be the lowest by the other methods. These calculations missed their check against measurements. ωB97M-V's barriers are 13 kJ/mol (17%) off on average for molecules in water, and order 49 of 53 clearly different pairs rightly, but its differences are about as far off as the measured ones are large. Against films' etch rates it's 27 kJ/mol (30%) off for Si, Ge and their compounds, and 44 (54%) too low for metals' oxides. It orders only 24 of 35 clear pairs of films rightly, and wrongly makes nitride faster than silica in dilute HF, and Ge slower than Si in H₂O₂.", "The etchant's parts start together, and the cost of bringing them together from a dilute bath is left out."], "members": [{"member": "Si(OH)₂–O in the ring Si(OH)₂O(Si(OH)₂O)", "ωB97M-V": 30.5, "PBE0-D3(BJ)": 33.0, "r²SCAN-D4": 28.7, "LC-ωPBE-D3(BJ)": 35.7, "ωB97M-V in C-PCM": 31.1}, {"member": "Si(OH)₂–O in the ring Si(OH)₂O(Si(OH)₂O)₂", "ωB97M-V": 49.1, "PBE0-D3(BJ)": 49.9, "r²SCAN-D4": 45.0, "LC-ωPBE-D3(BJ)": 53.5, "ωB97M-V in C-PCM": 50.8}, {"member": "Si(OH)₂–O in the ring Si(OH)₂O(Si(OH)₂O)₃", "ωB97M-V": 45.3, "PBE0-D3(BJ)": 45.7, "r²SCAN-D4": 39.9, "LC-ωPBE-D3(BJ)": 48.3, "ωB97M-V in C-PCM": 52.5}], "agreement": {"margin": 4.0, "all methods": {"on_each_member's_sign": {"agree": 3, "disagree": 0}, "on_each_pair's_order": {"agree": 2, "disagree": 0, "too_close_to_tell": 1}}, "PBE0-D3(BJ) against ωB97M-V": {"on_each_member's_sign": {"agree": 3, "disagree": 0}, "on_each_pair's_order": {"agree": 2, "disagree": 0, "too_close_to_tell": 1}, "mean_difference": 1.23, "mean_absolute_difference_as_percent_of_the_mean_size": 3.0, "mean_absolute_difference_in_changes_between_members_as_percent_of_their_mean_size": 11.3}, "r²SCAN-D4 against ωB97M-V": {"on_each_member's_sign": {"agree": 3, "disagree": 0}, "on_each_pair's_order": {"agree": 2, "disagree": 0, "too_close_to_tell": 1}, "mean_difference": -3.77, "mean_absolute_difference_as_percent_of_the_mean_size": 9.0, "mean_absolute_difference_in_changes_between_members_as_percent_of_their_mean_size": 19.4}, "LC-ωPBE-D3(BJ) against ωB97M-V": {"on_each_member's_sign": {"agree": 3, "disagree": 0}, "on_each_pair's_order": {"agree": 2, "disagree": 0, "too_close_to_tell": 1}, "mean_difference": 4.2, "mean_absolute_difference_as_percent_of_the_mean_size": 10.1, "mean_absolute_difference_in_changes_between_members_as_percent_of_their_mean_size": 11.8}, "ωB97M-V in C-PCM against ωB97M-V": {"on_each_member's_sign": {"agree": 3, "disagree": 0}, "on_each_pair's_order": {"agree": 2, "disagree": 0, "too_close_to_tell": 1}, "mean_difference": 3.17, "mean_absolute_difference_as_percent_of_the_mean_size": 7.6, "mean_absolute_difference_in_changes_between_members_as_percent_of_their_mean_size": 35.5}}}]}